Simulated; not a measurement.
{"material": "amorphous Al₅₀Si₅₀ oxynitride with 12% N", "family": "silicate, aluminate and oxynitride glasses", "design": {"Al": 50, "Mg": 0, "Sr": 0, "La": 0, "Y": 0, "Sc": 0, "Ta": 0, "Ti": 0, "nitrogen": 12}, "nominal_atomic_percent": {"Al": 18.86, "Si": 18.86, "O": 54.8, "N": 7.47}, "method": "One small cell of this glass, which a learned potential quenched from the melt. r²SCAN in the DFT code relaxed the atoms without spin, in a cell whose volume the potential had set, and HSE06 was run on the result. A gap lies between a cell's highest filled and lowest empty levels at Γ, so tail and defect states count. The formation energy is from the elements' crystals and O₂ and N₂ molecules, with no correction. The quench is many orders of magnitude faster than any real melt's, and the glass has no hydrogen or pores, so a deposited film may be denser or lighter. This composition may crystallise, unmix or lose nitrogen when it is really melted.", "check_against_measurements": "None of these values has been checked against measurements.", "atoms_in_the_cell": {"Al": 16, "N": 6, "O": 45, "Si": 15}, "shows_crystalline_order": false, "formation_energy_ev_per_atom": -2.763, "r2scan_gap_ev": 3.371, "hse06_gap_ev": 4.31, "relaxation": {"converged": true, "steps": 7, "energy_change_ev": -0.096, "largest_force_left_ev_per_angstrom": 0.041}, "structure_from_the_learned_potential": {"cubic_cell_side_angstrom": 10.136, "positions_angstrom": {"Al": [[5.287, 9.054, 3.115], [8.94, 1.222, 0.359], [5.91, 4.588, 5.454], [2.084, 7.998, 2.737], [0.044, 4.327, 4.329], [1.429, 9.693, 4.844], [0.495, 3.59, 1.258], [2.378, 3.592, 8.07], [6.786, 3.819, 1.075], [6.894, 5.793, 8.296], [8.907, 9.738, 6.13], [0.385, 5.552, 9.53], [9.73, 7.071, 4.678], [8.636, 6.023, 1.94], [9.923, 1.338, 3.413], [6.86, 7.472, 5.371]], "N": [[0.782, 4.482, 8.131], [9.267, 3.504, 5.775], [0.449, 2.005, 0.382], [7.737, 0.955, 6.482], [5.907, 3.117, 2.531], [6.196, 7.096, 9.458]], "O": [[3.29, 3.879, 2.142], [1.531, 0.643, 3.35], [4.421, 8.128, 7.428], [5.682, 7.826, 2.009], [0.408, 7.273, 9.293], [6.535, 3.026, 5.373], [2.307, 1.908, 8.496], [5.67, 2.133, 7.978], [6.75, 5.897, 4.776], [1.724, 4.753, 4.391], [7.929, 1.46, 9.135], [3.471, 6.562, 5.505], [1.489, 9.775, 9.268], [3.48, 9.293, 2.804], [4.37, 4.339, 4.431], [2.733, 6.47, 2.52], [6.964, 5.587, 1.492], [8.493, 5.255, 8.005], [1.702, 4.931, 0.602], [8.166, 1.824, 3.918], [5.322, 8.396, 4.872], [9.432, 4.915, 0.783], [10.058, 0.416, 5.056], [3.859, 3.935, 9.001], [6.43, 4.174, 9.526], [7.828, 2.3, 1.386], [4.437, 5.779, 0.78], [9.851, 9.048, 7.406], [9.212, 0.27, 2.119], [6.258, 9.731, 8.346], [0.15, 3.091, 2.97], [1.012, 8.623, 1.575], [9.419, 5.751, 3.484], [3.799, 1.741, 3.434], [8.429, 8.272, 5.097], [2.904, 9.25, 5.598], [2.87, 1.006, 0.938], [10.033, 5.962, 5.964], [6.826, 7.367, 7.125], [5.738, 4.79, 7.261], [8.663, 7.739, 1.901], [9.249, 9.423, 10.032], [0.989, 8.083, 4.186], [6.228, 0.357, 2.855], [3.063, 4.033, 6.528]], "Si": [[6.946, 1.786, 2.749], [1.757, 1.183, 9.801], [3.004, 4.986, 5.276], [9.682, 4.719, 7.003], [5.789, 6.686, 0.911], [9.595, 8.943, 1.468], [5.864, 8.189, 8.213], [5.301, 3.636, 8.431], [3.057, 5.328, 1.46], [0.239, 8.814, 8.896], [7.982, 2.381, 5.548], [4.369, 3.241, 3.136], [6.92, 1.054, 7.982], [3.952, 8.082, 5.881], [2.931, 0.724, 2.509]]}}, "structure_relaxed_by_dft": {"cubic_cell_side_angstrom": 10.136, "positions_angstrom": {"Al": [[5.274, 9.048, 3.114], [8.942, 1.231, 0.33], [5.913, 4.593, 5.464], [2.07, 8.014, 2.716], [0.029, 4.34, 4.362], [1.441, 9.698, 4.853], [0.492, 3.569, 1.261], [2.399, 3.59, 8.066], [6.787, 3.806, 1.062], [6.92, 5.801, 8.295], [8.9, 9.742, 6.135], [0.367, 5.545, 9.497], [9.747, 7.068, 4.686], [8.649, 6.023, 1.926], [9.926, 1.332, 3.422], [6.866, 7.484, 5.381]], "N": [[0.8, 4.464, 8.125], [9.246, 3.497, 5.792], [0.456, 1.99, 0.381], [7.715, 0.941, 6.474], [5.904, 3.111, 2.528], [6.206, 7.094, 9.467]], "O": [[3.283, 3.872, 2.137], [1.532, 0.636, 3.352], [4.439, 8.116, 7.436], [5.665, 7.813, 2.01], [0.365, 7.273, 9.321], [6.518, 3.023, 5.369], [2.33, 1.911, 8.5], [5.674, 2.145, 7.96], [6.729, 5.916, 4.79], [1.724, 4.758, 4.389], [7.946, 1.48, 9.097], [3.454, 6.566, 5.513], [1.481, 9.773, 9.238], [3.478, 9.303, 2.811], [4.373, 4.35, 4.43], [2.709, 6.489, 2.467], [6.966, 5.577, 1.508], [8.526, 5.287, 8.02], [1.698, 4.909, 0.596], [8.164, 1.832, 3.921], [5.32, 8.397, 4.873], [9.424, 4.897, 0.776], [10.07, 0.42, 5.075], [3.875, 3.939, 8.996], [6.451, 4.157, 9.518], [7.82, 2.283, 1.384], [4.448, 5.757, 0.788], [9.81, 9.035, 7.419], [9.196, 0.256, 2.154], [6.266, 9.735, 8.387], [0.152, 3.095, 2.987], [1.006, 8.653, 1.56], [9.417, 5.76, 3.478], [3.795, 1.751, 3.425], [8.436, 8.269, 5.085], [2.9, 9.252, 5.633], [2.874, 1.004, 0.935], [10.035, 5.921, 5.937], [6.86, 7.401, 7.134], [5.767, 4.798, 7.264], [8.664, 7.736, 1.865], [9.24, 9.456, 10.042], [1.0, 8.093, 4.182], [6.232, 0.343, 2.857], [3.088, 4.033, 6.522]], "Si": [[6.944, 1.779, 2.748], [1.763, 1.173, 9.782], [2.999, 4.989, 5.278], [9.687, 4.706, 7.018], [5.786, 6.671, 0.911], [9.585, 8.959, 1.465], [5.883, 8.193, 8.221], [5.312, 3.646, 8.429], [3.046, 5.315, 1.444], [0.22, 8.818, 8.908], [7.965, 2.373, 5.554], [4.366, 3.252, 3.144], [6.906, 1.057, 7.979], [3.952, 8.078, 5.898], [2.925, 0.733, 2.503]]}}, "run_times": ["a learned potential's quench at 7 K/ps in LAMMPS, 4 melts to a run, 4 runs (400 to 403 atoms): 3,384 to 3,427 s each on 4 vCPUs (Intel Xeon).", "a learned potential's quench of 6 small cells in LAMMPS (82 atoms): 209 s on 4 vCPUs (AMD EPYC).", "r²SCAN relaxation, 6 runs (77 to 82 atoms): 14 to 99 s each on 16 vCPUs (AMD EPYC, Intel Xeon).", "r²SCAN single point, 6 runs (77 to 82 atoms): 5 to 19 s each on 16 vCPUs (AMD EPYC, Intel Xeon).", "HSE06 single point, 6 runs (77 to 82 atoms): 11 to 22 s each on 16 vCPUs (AMD EPYC, Intel Xeon)."]}